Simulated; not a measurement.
{"material": "Pm-3m AuZn(111) on R3m ZrCl₂(0001)", "family": "metals on semiconductors and insulators", "design": {"substrate": "ZrCl2", "film": "AuZn", "fit": 1}, "method": "One abrupt interface between two stoichiometric slabs in vacuum, at 0 K, with the film strained to the substrate. Indices are on the axes of each space group's standard setting. Each crystal was relaxed beforehand in r²SCAN+rVV10 in VASP. The learned potential PET-MAD ranked its faces and endings, and with D3 chose the arrangement, and but for magnetic metals and some other magnets set the film's thinning and inner displacements and each slab's far face, which DFT holds as they are. r²SCAN+rVV10 in our DFT code (PAW, 480 eV, dipole correction) relaxed up to 6 Å on each side of the interface, and the same atoms of each slab alone, for up to three pairs of endings. The values are those of the pair with the highest work of separation less the cost of its two cuts, which is the potential's less what the bare slabs gain in DFT. Band edges are those of the unstrained bulk crystals in HSE06, plus any spin–orbit shift from r²SCAN in VASP, lined up by the atoms' potentials in each slab's middle, and followed to the interface along any field there.", "check_against_measurements": {"summary": "The barriers were compared with published measurements on 249 pairs, whatever face was measured and with a pair's two barriers related by its measured gap, and were 0.45 eV off for electrons and 0.53 for holes (root mean square), with the largest misses on wide gaps. Their differences between two substrates under one metal beat predicting none, though for electrons only narrowly without the gaps of over 5 eV, but those between two metals on one substrate didn't: they were 0.44 eV off against 0.38, though 70% of those measured at 0.2 eV or more had the right sign. The works were compared with those of 62 pairs, mostly from liquid drops on ceramics or glass and then raised by 28% (the median by which the solid metals' calculated surface energies exceed their liquids' measured surface tensions), and were 0.76 J/m² too high on average, most of all on nitrides, SiC and diamond, and their differences were worse than predicting none (1.04 against 0.54 J/m²). The dipole is unchecked. Where two metals' barriers were calculated to differ by 0.65 eV or more, the measured difference was typically a third of that, so a ranking of metals is the calculation's, and may not hold in real contacts. The 25 electron barriers that were calculated at 0.6 eV or less, with 1.5 eV or more for holes, were 0.5 eV too low on average. About a fifth of the library was added after this comparison: most of its magnets, ordered alloys and semimetals, every crystal of over 24 atoms, and those with Pr, Nd or a noble gas. Eleven electron barriers with those metals, seven of them Cr's, were then 0.77 eV off, or 0.43 without Cr on BN, which was 2.2 eV too low. Three more were stopped unfinished.", "properties": {"electron barrier": {"bar": "missed, with an error in a change of substrate of 0.63 eV, against a bar of 0.40 and 1.31 for predicting no change", "least_change_taken_as_resolved": "0.65 eV"}, "hole barrier": {"bar": "missed, with an error in a change of substrate of 0.80 eV, against a bar of 0.40 and 1.71 for predicting no change", "least_change_taken_as_resolved": "0.8 eV"}}, "failed": {"a barrier's change between two metals on one substrate": "an error of 0.44 eV, against a bar of 0.40 and 0.38 for predicting no change", "work of separation": "an error in a change of 1.04 J/m², against a bar of 0.45 and 0.54 for predicting no change"}}, "known_limit": "Against measurements of liquid metals on crystals with a gap, this method's works of separation did worse than predicting no change. They are those of ideal, clean faces, and can be many times the measured ones, above all on diamond, SiC and nitrides. Our DFT code often warns that a k-mesh, which is shifted off Γ, lacks the crystal's symmetry. For 107 bulk crystals with that warning, the HSE06 gaps were within 0.1 eV of VASP's. Its effect on the slabs is untested.", "warnings": ["Nothing tests how far the two crystals would react in time, or whether this interface could be grown. Other faces, endings or oxygen contents can give very different values."], "caution": "Some of these results are doubtful; see the notes after them.", "substrate": {"formula": "ZrCl2", "space_group": "R3m", "lattice_lengths_A": [3.389, 3.389, 19.423], "face": "(0001)", "cells_in_the_ending": 1, "outer_planes_before_relaxing": "Cl, Zr at 1.7 Å", "on_the_relaxed_bare_face": "each element's outermost atom lies at a depth of 0.0 Å for Cl and 1.7 Å for Zr", "hse06_gap_eV": 1.37, "r2scan_rvv10_gap_without_spin_orbit_coupling_eV": 1.02, "spin_orbit_coupling_included": true, "bare_ionisation_energy_eV": 4.35, "bare_electron_affinity_eV": 2.99}, "film": {"formula": "AuZn", "space_group": "Pm-3m", "lattice_lengths_A": [3.14, 3.14, 3.14], "face": "(111)", "cells_in_the_ending": 1, "outer_planes_before_relaxing": "Zn, Au at 0.9 Å, Zn at 1.8 Å, Au at 2.7 Å", "on_the_relaxed_bare_face": "each element's outermost atom lies at a depth of 0.0 Å for Zn and 0.3 Å for Au", "note": "The lattice lengths are the unstrained crystal's, and the bare levels the strained film's.", "bare_work_function_eV": 4.44}, "fit": "4 cells of AuZn(111) on 7 of ZrCl₂(0001), with [01-1] along [41-50], in 69.6 Å² and 140 atoms; the film is strained by +1.0% and +1.0% in the plane and −0.4% along its normal", "values": {"electron_barrier_eV": 1.08, "hole_barrier_eV": 0.29, "work_of_separation_J_per_m2": 0.35, "shortest_distance_across_A": 3.31, "interface_dipole_eV": 0.37}, "standard_errors": {"work_of_separation_J_per_m2": 0.02, "electron_barrier_eV": 0.01, "hole_barrier_eV": 0.01, "interface_dipole_eV": 0.09, "shortest_distance_across_A": 0.1}, "definitions": {"electron_barrier_eV": "The substrate's conduction edge less the Fermi level.", "hole_barrier_eV": "The Fermi level less the substrate's valence edge.", "work_of_separation_J_per_m2": "The energy to part the interface into two relaxed slabs, with the film still strained.", "shortest_distance_across_A": "The shortest distance between an atom of the substrate and one of the film.", "interface_dipole_eV": "How far joining raises the film's levels against the substrate's, from where a common vacuum level puts them.", "standard_errors": "Rough allowances for tied endings, a field in a slab, charge in r²SCAN's bands or a semimetal's gap on the k-mesh. They aren't statistical, and leave out the method's own error."}, "search": ["the learned potential PET-MAD, with D3's dispersion, relaxed 32 placings of 2 pairs of endings, and has a work of separation of 0.32 J/m² for this one", "ZrCl₂ ends, before relaxing and in one cell of its face, in Cl, Zr at 1.7 Å", "AuZn ends, before relaxing and in one cell of its face, in Zn, Au at 0.9 Å, Zn at 1.8 Å, Au at 2.7 Å"], "other_endings": ["in the same DFT with AuZn ending in Au, Zn at 0.9 Å, Au at 1.8 Å, Zn at 2.7 Å, which ranks 0.13 J/m² behind: electron barrier 1.11 eV, hole barrier 0.26 eV, dipole +0.56 eV and work of separation 0.38 J/m², with a bare work function of 4.65 eV for AuZn and Au–Cl nearest across (its joined cell's furthest atom, of Au, moved 0.39 Å)", "another pair of endings ties with the first, in this ranking or in the potential's alone, so its values could have come first"], "bonding": "shortest distance across 3.31 Å (Zn–Cl, the film's atom first); contacts within 1.17 times their covalent radii and 0.7 Å of both atoms' shortest: none", "structure": {"cell_A": [[-1.694, 8.805, 0.0], [-6.778, -5.87, 0.0], [0.0, 0.0, 50.4]], "symbols": "Cl Zr Cl Cl Zr Cl Cl Zr Cl Cl Zr Cl Cl Zr Cl Cl Zr Cl Cl Zr Cl Cl Zr Cl Cl Zr Cl Cl Zr Cl Cl Zr Cl Cl Zr Cl Cl Zr Cl Cl Zr Cl Cl Zr Cl Cl Zr Cl Cl Zr Cl Cl Zr Cl Cl Zr Cl Cl Zr Cl Cl Zr Cl Cl Zr Cl Cl Zr Cl Cl Zr Cl Cl Zr Cl Cl Zr Cl Cl Zr Cl Cl Zr Cl Au Zn Au Zn Au Zn Au Zn Au Zn Au Zn Au Zn Au Zn Au Zn Au Zn Au Zn Au Zn Au Zn Au Zn Au Zn Au Zn Au Zn Au Zn Au Zn Au Zn Au Zn Au Zn Au Zn Au Zn Au Zn Au Zn Au Zn Au Zn", "substrate_atoms": 84, "positions_from_the_learned_potential_A": [[-3.39, -1.96, 6.7], [-3.39, 0.0, 8.42], [-3.39, -1.96, 10.13], [-3.39, -0.0, 13.15], [-5.08, -0.98, 14.87], [-5.08, -2.93, 16.58], [-5.08, -0.98, 19.63], [-3.39, -1.96, 21.34], [-5.08, -0.98, 23.06], [-3.38, -1.95, 26.08], [-3.38, 0.01, 27.8], [-3.38, -1.95, 29.53], [-5.08, 0.98, 6.7], [-5.08, 2.93, 8.42], [-5.08, 0.98, 10.13], [-5.08, 2.93, 13.15], [-6.78, 1.96, 14.87], [-6.78, 0.0, 16.58], [-6.78, 1.96, 19.63], [-5.08, 0.98, 21.34], [-6.78, 1.96, 23.06], [-5.08, 0.99, 26.08], [-5.08, 2.95, 27.8], [-5.08, 0.98, 29.51], [-1.69, 0.98, 6.7], [-1.7, 2.93, 8.42], [-1.69, 0.98, 10.13], [-1.69, 2.93, 13.15], [-3.39, 1.96, 14.87], [-3.39, 0.0, 16.58], [-3.39, 1.96, 19.63], [-1.69, 0.98, 21.34], [-3.39, 1.96, 23.06], [-1.69, 0.99, 26.08], [-1.69, 2.94, 27.81], [-1.69, 0.98, 29.54], [-3.39, 3.91, 6.7], [-3.39, 5.87, 8.42], [-3.39, 3.91, 10.13], [-3.39, 5.87, 13.15], [-5.08, 4.89, 14.87], [-5.08, 2.93, 16.58], [-5.08, 4.89, 19.63], [-3.39, 3.91, 21.34], [-5.08, 4.89, 23.06], [-3.38, 3.92, 26.08], [-3.38, 5.88, 27.8], [-3.38, 3.92, 29.53], [-6.78, 3.91, 6.7], [-5.08, -2.93, 8.42], [-6.78, 3.91, 10.13], [-5.08, -2.93, 13.15], [-6.78, -3.91, 14.87], [-8.47, 2.93, 16.58], [-6.78, -3.91, 19.63], [-6.78, 3.91, 21.34], [-6.78, -3.91, 23.06], [-6.77, 3.92, 26.08], [-5.08, -2.93, 27.81], [-6.78, 3.91, 29.53], [-6.78, -1.96, 6.7], [-6.78, 0.0, 8.42], [-6.78, -1.96, 10.13], [-6.78, -0.0, 13.15], [-1.69, 4.89, 14.87], [-1.69, 2.93, 16.58], [-1.69, 4.89, 19.63], [-6.78, -1.96, 21.34], [-1.69, 4.89, 23.06], [-6.77, -1.95, 26.08], [-6.77, 0.0, 27.8], [-6.76, -1.95, 29.53], [-1.69, 6.85, 6.7], [-0.0, 0.0, 8.42], [-1.69, 6.85, 10.13], [-1.69, 8.8, 13.15], [-1.69, -0.98, 14.87], [-3.39, 5.87, 16.58], [-1.69, -0.98, 19.63], [-1.69, 6.85, 21.34], [-1.69, -0.98, 23.06], [-1.69, 6.85, 26.08], [-6.78, -5.86, 27.8], [-1.68, 6.85, 29.52], [-5.99, 4.65, 43.7], [-3.45, 5.14, 43.29], [-4.29, 2.69, 42.36], [-5.99, 4.64, 41.17], [-3.45, 5.13, 40.44], [-4.3, 2.69, 39.56], [-5.99, 4.65, 38.6], [-3.45, 5.14, 37.7], [-4.32, 2.67, 36.74], [-6.0, 4.64, 35.82], [-3.45, 5.11, 35.16], [-3.46, 2.87, 33.43], [-5.17, 4.83, 32.87], [-2.56, 5.33, 32.66], [-1.75, 3.18, 43.7], [-5.99, -2.2, 43.29], [-6.83, -4.65, 42.36], [-1.75, 3.17, 41.17], [-5.99, -2.21, 40.44], [-6.84, -4.65, 39.56], [-1.75, 3.18, 38.6], [-5.99, -2.2, 37.7], [-6.87, -4.66, 36.74], [-1.76, 3.16, 35.79], [-5.98, -2.21, 35.17], [-6.0, -4.46, 33.48], [-0.93, 3.37, 32.89], [-5.1, -2.0, 32.64], [-5.14, 0.25, 43.7], [-2.6, 0.74, 43.29], [-3.44, -1.71, 42.36], [-5.14, 0.24, 41.17], [-2.6, 0.73, 40.44], [-3.45, -1.72, 39.56], [-5.14, 0.24, 38.6], [-2.6, 0.73, 37.7], [-3.47, -1.73, 36.73], [-5.15, 0.23, 35.82], [-2.61, 0.72, 35.15], [-2.61, -1.53, 33.45], [-4.32, 0.43, 32.85], [-1.71, 0.94, 32.63], [-2.6, 7.58, 43.7], [-6.83, 2.2, 43.29], [-7.68, -0.24, 42.36], [-2.6, 7.57, 41.17], [-6.84, 2.19, 40.44], [-7.69, -0.25, 39.56], [-2.6, 7.58, 38.6], [-6.84, 2.2, 37.7], [-7.72, -0.26, 36.74], [-2.61, 7.56, 35.8], [-6.84, 2.19, 35.17], [-6.84, -0.06, 33.51], [-1.78, 7.77, 32.89], [-5.96, 2.4, 32.65]], "relaxed_positions_A": [[-3.39, -1.96, 6.7], [-3.39, 0.0, 8.42], [-3.39, -1.96, 10.13], [-3.39, 0.0, 13.15], [-5.08, -0.98, 14.87], [-5.08, -2.93, 16.58], [-5.08, -0.98, 19.63], [-3.39, -1.96, 21.34], [-5.08, -0.98, 23.06], [-3.38, -1.97, 26.1], [-3.38, -0.01, 27.81], [-3.38, -1.97, 29.52], [-5.08, 0.98, 6.7], [-5.08, 2.93, 8.42], [-5.08, 0.98, 10.13], [-5.08, 2.93, 13.15], [-6.78, 1.96, 14.87], [-6.78, 0.0, 16.58], [-6.78, 1.96, 19.63], [-5.08, 0.98, 21.34], [-6.78, 1.96, 23.06], [-5.08, 0.97, 26.1], [-5.08, 2.92, 27.82], [-5.08, 0.96, 29.52], [-1.69, 0.98, 6.7], [-1.7, 2.93, 8.42], [-1.69, 0.98, 10.13], [-1.69, 2.93, 13.15], [-3.39, 1.96, 14.87], [-3.39, 0.0, 16.58], [-3.39, 1.96, 19.63], [-1.69, 0.98, 21.34], [-3.39, 1.96, 23.06], [-1.69, 0.97, 26.1], [-1.69, 2.92, 27.82], [-1.69, 0.96, 29.54], [-3.39, 3.91, 6.7], [-3.39, 5.87, 8.42], [-3.39, 3.91, 10.13], [-3.39, 5.87, 13.15], [-5.08, 4.89, 14.87], [-5.08, 2.93, 16.58], [-5.08, 4.89, 19.63], [-3.39, 3.91, 21.34], [-5.08, 4.89, 23.06], [-3.38, 3.9, 26.11], [-3.38, 5.85, 27.82], [-3.38, 3.9, 29.54], [-6.78, 3.91, 6.7], [-5.08, -2.93, 8.42], [-6.78, 3.91, 10.13], [-5.08, -2.93, 13.15], [-6.78, -3.91, 14.87], [-8.47, 2.93, 16.58], [-6.78, -3.91, 19.63], [-6.78, 3.91, 21.34], [-6.78, -3.91, 23.06], [-6.77, 3.9, 26.1], [-5.08, -2.95, 27.81], [-6.77, 3.9, 29.53], [-6.78, -1.96, 6.7], [-6.78, 0.0, 8.42], [-6.78, -1.96, 10.13], [-6.78, 0.0, 13.15], [-1.69, 4.89, 14.87], [-1.69, 2.93, 16.58], [-1.69, 4.89, 19.63], [-6.78, -1.96, 21.34], [-1.69, 4.89, 23.06], [-6.77, -1.97, 26.1], [-6.77, -0.02, 27.81], [-6.77, -1.97, 29.53], [-1.69, 6.85, 6.7], [-0.0, 0.0, 8.42], [-1.69, 6.85, 10.13], [-1.69, 8.8, 13.15], [-1.69, -0.98, 14.87], [-3.39, 5.87, 16.58], [-1.69, -0.98, 19.63], [-1.69, 6.85, 21.34], [-1.69, -0.98, 23.06], [-1.69, 6.83, 26.1], [-6.77, -5.89, 27.82], [-1.69, 6.83, 29.53], [-5.8, 4.1, 43.64], [-3.26, 4.59, 43.23], [-4.1, 2.14, 42.3], [-5.8, 4.09, 41.11], [-3.26, 4.58, 40.38], [-4.11, 2.14, 39.49], [-5.8, 4.1, 38.53], [-3.26, 4.59, 37.63], [-4.09, 2.14, 36.65], [-5.79, 4.07, 35.73], [-3.26, 4.53, 35.13], [-3.66, 3.29, 32.79], [-5.35, 5.28, 33.16], [-2.79, 5.79, 32.87], [-1.56, 2.63, 43.64], [-5.8, -2.75, 43.23], [-6.64, -5.2, 42.3], [-1.57, 2.62, 41.11], [-5.8, -2.76, 40.38], [-6.65, -5.2, 39.49], [-1.56, 2.63, 38.53], [-5.8, -2.75, 37.63], [-6.63, -5.19, 36.65], [-1.55, 2.61, 35.73], [-5.79, -2.79, 35.14], [-6.2, -4.05, 32.82], [-1.12, 3.81, 33.16], [-5.34, -1.55, 32.86], [-4.95, -0.3, 43.64], [-2.41, 0.19, 43.23], [-3.25, -2.26, 42.3], [-4.95, -0.31, 41.11], [-2.41, 0.18, 40.38], [-3.26, -2.26, 39.49], [-4.95, -0.3, 38.53], [-2.41, 0.19, 37.63], [-3.24, -2.26, 36.64], [-4.94, -0.33, 35.73], [-2.4, 0.14, 35.13], [-2.81, -1.11, 32.82], [-4.5, 0.88, 33.15], [-1.95, 1.39, 32.84], [-2.41, 7.03, 43.64], [-6.65, 1.65, 43.23], [-7.49, -0.79, 42.3], [-2.41, 7.02, 41.11], [-6.65, 1.64, 40.38], [-7.5, -0.8, 39.49], [-2.41, 7.03, 38.53], [-6.65, 1.65, 37.63], [-7.48, -0.79, 36.65], [-2.4, 7.0, 35.73], [-6.64, 1.6, 35.14], [-7.05, 0.36, 32.82], [-1.96, 8.22, 33.17], [-6.18, 2.85, 32.87]], "largest_force_eV_per_A": 0.017}, "notes_on_the_results": {"warnings": ["The joined cell has rearranged, moving an atom of Zn in AuZn by 1.7 Å, and another search could end elsewhere.", "Alone, the slab of AuZn has rearranged, moving an atom of Zn by 1.6 Å, much as in the joined cell. Its bare levels are that slab's, and the work is measured against it."]}, "run_times": ["structure search with the learned potential PET-MAD and D3 (140 atoms): 164 s on 16 vCPUs (AMD EPYC).", "r²SCAN+rVV10 potentials and edges of a bulk crystal in our DFT code (3 atoms): 5 s on 16 vCPUs (AMD EPYC).", "HSE06 band edges of a bulk crystal in our DFT code (3 atoms): 15 s on 16 vCPUs (Intel Xeon).", "r²SCAN+rVV10 relaxation of a slab in our DFT code, 5 runs (56 to 140 atoms): 48 to 1,345 s each on 16 vCPUs (Intel Xeon).", "r²SCAN+rVV10 single point of a slab in our DFT code, 5 runs (56 to 140 atoms): 64 to 747 s each on 16 vCPUs (Intel Xeon)."]}